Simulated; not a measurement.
{"formula": "InRuI6", "space_group": "C2", "property": "Bader charges", "method": {"name": "r²SCAN+rVV10, with Bader's analysis of the density", "program": "our DFT code", "known_error": "In our tests on over 100 crystals, our DFT code's and VASP's mean charges of an element differed by 0.01 e in the median, and by about 0.3 e at most, in perchlorates, where our DFT code's match a calculation with all the electrons."}, "notes": ["Sites are numbered by element in the order of the structure's list, and are given only where an element's atoms differ by 0.05 e or more.", "A range is over the atoms of one site, which the magnetic order or its distortion makes unlike.", "A Bader charge is not an oxidation state: in a salt it's usually smaller, and in an alloy it also counts how the atoms share the space.", "Our own script averages the atoms' charges, and gives any maximum of the density on a bond between two like atoms of a non-metal or metalloid to those atoms.", "The values leave out spin–orbit coupling.", "The remaining notes are on the crystal's structure and ground state.", "The ground state's two gaps alone don't show whether spin–orbit coupling has inverted the bands.", "Without a U, the gap in r²SCAN+rVV10 of a compound with moments on an open d shell can be several times too narrow.", "The magnetic orders were compared without spin–orbit coupling, which is strong on Ru, and can change which is lowest.", "r²SCAN+rVV10 can choose the wrong magnetic order, or give one to a crystal that really has none."], "caution": "The crystal's structure or ground state is in some doubt; see the notes after the results.", "values": {"mean_charges_e": {"In": 1.17, "Ru": 0.54, "I": -0.29}, "charges_of_unlike_sites_e": {"I1": -0.28, "I2": {"from": -0.31, "to": -0.24}, "I3": -0.31}, "mean_basin_volumes_Å3": {"In": 17.8, "Ru": 16.5, "I": 42.5}}, "structure": {"cell": {"a": 7.084, "b": 12.358, "c": 6.996, "beta": 108.96}, "sites": [["In", "2a", 0, 0, 0], ["Ru", "2a", 0, 0.6706, 0], ["I", "4c", 0.2257, 0.8231, 0.2438], ["I", "4c", 0.2337, 0.6673, 0.764], ["I", "4c", 0.2333, 0.5154, 0.2403]], "relaxed_in": "r²SCAN+rVV10", "starting_structure": "a guess, made by putting other elements into another crystal's structure, and relaxing or resizing it with learned potentials"}, "ground_state": {"method": "r²SCAN+rVV10", "program": "our DFT code", "energy_above_hull_meV_per_atom": 2, "magnetic_order": "ferromagnetic", "kind_of_order_is_decided_in_this_method": false}, "notes_on_the_results": {"notes": ["The remaining notes are on the crystal's structure and ground state.", "The magnetic order is undecided, since an order that lay near or below parallel spins in rougher runs has no final run on this structure.", "A distortion to a lower symmetry strains the crystal by up to 0.8% and shifts atoms by up to 0.05 Å, which is averaged out in the structure that is given."]}, "run_times": {"this_property": ["Our DFT code, r²SCAN+rVV10 single point with Bader charges (16 atoms, 80 k-points, spin-polarised): 5.5 min on 16 vCPUs (Intel Xeon)."]}}